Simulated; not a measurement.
{"formula": "Cm2O2(SO4)", "space_group": "C2/c", "property": "magnetic ground state among collinear orders", "method": {"name": "r²SCAN", "program": "dft", "known_error": "On compounds of Ce, Yb and the actinides in our tests, it told rightly whether a magnet has a net moment or is an antiferromagnet in 29 of 41, and gave moments to 30 of 43 that have no magnetic order."}, "notes": ["The moments are spins alone, and a site's is that within a sphere whose radius is about 0.4 of its atom's shortest bond.", "The values with spin–orbit coupling rest on a further run, with no atom moved and the spins started along c. All the others leave it out.", "Rough estimates, from structures that learned potentials relaxed, put some other structures of this formula higher, and DFT didn't calculate them.", "Nearly all the compounds of Cm from which the hull is built are copies of like elements' compounds, so a missing competing phase is likelier than usual.", "The fillings of the 5f orbitals in these states weren't compared, so some of the difference between them may not be a coupling of the spins.", "The gap in r²SCAN is typically 20 to 30% too narrow, by our tests.", "With spin–orbit coupling a gap in r²SCAN is usually too narrow, so it needn't be nearer the real one than the gap without."], "caution": "Some of these results are doubtful; see the notes after them.", "values": {"magnetic_order": "antiferromagnetic", "kind_of_order_is_decided_in_this_method": true, "net_moment_μB_per_formula_unit": 0.0, "site_moments_μB": {"Cm": [6.38, -6.38]}, "with_spin_orbit": {"sizes_of_spin_moments_μB": {"Cm": 6.2}}, "without_it_on_the_same_k_points": {"sizes_of_spin_moments_μB": {"Cm": 6.38}}, "list_of_orders": [{"order": "spins opposed in all of the Cm–Cm pairs at 3.63 Å, all at 3.66 Å and none at 4.49 Å", "energy_meV_per_magnetic_atom": -23}, {"order": "the ground state's order (spins opposed in all of the Cm–Cm pairs at 3.63 Å, all at 3.66 Å and all at 4.49 Å)", "energy_meV_per_magnetic_atom": -23}, {"order": "spins opposed in half of the Cm–Cm pairs at 3.63 Å, half at 3.66 Å and none at 4.49 Å", "energy_meV_per_magnetic_atom": -16.4}, {"order": "spins opposed in none of the Cm–Cm pairs at 3.63 Å, all at 3.66 Å and none at 4.49 Å", "energy_meV_per_magnetic_atom": -14.6}, {"order": "parallel spins", "energy_meV_per_magnetic_atom": 0}]}, "structure": {"cell": {"a": 13.965, "b": 4.213, "c": 8.183, "beta": 107.29}, "sites": [["Cm", "8f", 0.1684, 0.007, 0.0839], ["S", "4e", 0, 0.4434, 0.25], ["O", "8f", 0.0011, 0.2357, 0.3976], ["O", "8f", 0.0914, 0.3606, 0.7946], ["O", "8f", 0.2464, 0.485, 0.6231]], "relaxed_in": "r²SCAN", "starting_structure": "a guess, made by putting other elements into another crystal's structure, with its cell estimated from like compounds, by learned potentials and a fit to DFT's volumes"}, "ground_state": {"method": "r²SCAN", "program": "dft", "energy_above_hull_meV_per_atom": 0}, "notes_on_the_results": {"notes": ["By their coarse meshes of k-points, the list's energies can be several meV off.", "Spins are opposed in all of the Cm–Cm pairs at 3.62 Å and in all at 3.65 Å. The spins form alternating (100) layers, 2.2 to 4.5 Å apart.", "This is the lowest state found from 11 collinear starts. The list's distances and energies, per Cm, are from rougher runs with fewer k-points, on the structure relaxed from parallel spins. With the two compared states relaxed and with the full k-points, this state lies 24 meV per Cm below parallel spins. The order that is lowest in the list has no final run to set against this one, so the pattern of the opposed spins is in doubt. The list leaves out further states, from −14.5 up."]}}